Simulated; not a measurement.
{"series": "Ordered monolayers: R–SO₃H → RSO₃* + ½ H₂; bare Mo(110); 3.58 molecules per nm²", "what_changes": "the tail", "about": "These values are gathered from the members' own records, and the series may have further members that aren't given here. A pair of members is compared in the methods that have both. The methods disagree on it if two put it in opposite orders, each by more than any stated margin, and it's otherwise too close to tell if one is within that margin. Signs are counted likewise. A percentage is null where the mean size is within the margin. Agreement between methods doesn't show that they're right.", "quantities": [{"quantity": "the energy of the equation, per molecule, in eV", "methods_and_checks": ["Plane-wave PAW DFT in VASP 6.6.1, at 0 K with no vibrations. rev-vdW-DF2 relaxed the structures, and r²SCAN+rVV10, optB88-vdW and BEEF-vdW are single points on those. These calculations missed our marks against measured monolayers, as their changes of work function are off by 69 to 87%, mostly too negative, and their energies are unchecked. A second, harder search of 55 random layers found a packing over 0.1 eV lower for 3 of them, by up to 0.3 eV (16%). It moved their changes of work function, which depend strongly on the packing, by about 0.14 eV (12%) on average, and by up to 1.6 eV."], "members": [{"member": "R = butyl", "rev-vdW-DF2": -2.73, "r²SCAN+rVV10": -2.96, "optB88-vdW": -2.96, "BEEF-vdW": -2.33}, {"member": "R = phenyl", "note": "A ring has leant over, and binds the metal through its own carbons, so its values are unlike an upright layer's, which in BEEF-vdW is often the lower.", "rev-vdW-DF2": -3.08, "r²SCAN+rVV10": -3.38, "optB88-vdW": -3.1, "BEEF-vdW": -2.12}, {"member": "R = octyl", "rev-vdW-DF2": -3.03, "r²SCAN+rVV10": -3.25, "optB88-vdW": -3.38, "BEEF-vdW": -2.66}, {"member": "R = 1H,1H,2H,2H-perfluorodecyl", "rev-vdW-DF2": -3.12, "r²SCAN+rVV10": -3.44, "optB88-vdW": -3.74, "BEEF-vdW": -3.07}, {"member": "R = dodecyl", "rev-vdW-DF2": -3.38, "r²SCAN+rVV10": -3.61, "optB88-vdW": -3.87, "BEEF-vdW": -2.85}, {"member": "R = octadecyl", "rev-vdW-DF2": -3.91, "r²SCAN+rVV10": -4.14, "optB88-vdW": -4.62, "BEEF-vdW": -3.31}], "agreement": {"margin": 0.1, "all methods": {"on_each_member's_sign": {"agree": 6, "disagree": 0}, "on_each_pair's_order": {"agree": 10, "disagree": 3, "too_close_to_tell": 2}}, "r²SCAN+rVV10 against rev-vdW-DF2": {"on_each_member's_sign": {"agree": 6, "disagree": 0}, "on_each_pair's_order": {"agree": 12, "disagree": 0, "too_close_to_tell": 3}, "mean_difference": -0.255, "mean_absolute_difference_as_percent_of_the_mean_size": 7.9, "mean_absolute_difference_in_changes_between_members_as_percent_of_their_mean_size": 10.2}, "optB88-vdW against rev-vdW-DF2": {"on_each_member's_sign": {"agree": 6, "disagree": 0}, "on_each_pair's_order": {"agree": 12, "disagree": 0, "too_close_to_tell": 3}, "mean_difference": -0.403, "mean_absolute_difference_as_percent_of_the_mean_size": 12.6, "mean_absolute_difference_in_changes_between_members_as_percent_of_their_mean_size": 68.1}, "BEEF-vdW against rev-vdW-DF2": {"on_each_member's_sign": {"agree": 6, "disagree": 0}, "on_each_pair's_order": {"agree": 10, "disagree": 2, "too_close_to_tell": 3}, "mean_difference": 0.485, "mean_absolute_difference_as_percent_of_the_mean_size": 15.1, "mean_absolute_difference_in_changes_between_members_as_percent_of_their_mean_size": 76.8}}}, {"quantity": "the change of work function, in eV", "methods_and_checks": ["Plane-wave PAW DFT in VASP 6.6.1, at 0 K with no vibrations. rev-vdW-DF2 relaxed the structures, and r²SCAN+rVV10, optB88-vdW and BEEF-vdW are single points on those. These calculations missed our marks against measured monolayers, as their changes of work function are off by 69 to 87%, mostly too negative, and their energies are unchecked. A second, harder search of 55 random layers found a packing over 0.1 eV lower for 3 of them, by up to 0.3 eV (16%). It moved their changes of work function, which depend strongly on the packing, by about 0.14 eV (12%) on average, and by up to 1.6 eV."], "members": [{"member": "R = butyl", "rev-vdW-DF2": -2.65, "r²SCAN+rVV10": -2.76, "optB88-vdW": -2.63, "BEEF-vdW": -2.49}, {"member": "R = phenyl", "note": "A ring has leant over, and binds the metal through its own carbons, so its values are unlike an upright layer's, which in BEEF-vdW is often the lower.", "rev-vdW-DF2": -0.37, "r²SCAN+rVV10": -0.39, "optB88-vdW": -0.33, "BEEF-vdW": -0.19}, {"member": "R = octyl", "rev-vdW-DF2": -2.73, "r²SCAN+rVV10": -2.85, "optB88-vdW": -2.71, "BEEF-vdW": -2.56}, {"member": "R = 1H,1H,2H,2H-perfluorodecyl", "rev-vdW-DF2": -0.08, "r²SCAN+rVV10": -0.15, "optB88-vdW": -0.05, "BEEF-vdW": 0.09}, {"member": "R = dodecyl", "rev-vdW-DF2": -2.72, "r²SCAN+rVV10": -2.84, "optB88-vdW": -2.7, "BEEF-vdW": -2.57}, {"member": "R = octadecyl", "rev-vdW-DF2": -2.71, "r²SCAN+rVV10": -2.82, "optB88-vdW": -2.68, "BEEF-vdW": -2.54}], "agreement": {"margin": 0.3, "all methods": {"on_each_member's_sign": {"agree": 4, "disagree": 0, "too_close_to_tell": 2}, "on_each_pair's_order": {"agree": 8, "disagree": 0, "too_close_to_tell": 7}}, "r²SCAN+rVV10 against rev-vdW-DF2": {"on_each_member's_sign": {"agree": 5, "disagree": 0, "too_close_to_tell": 1}, "on_each_pair's_order": {"agree": 8, "disagree": 0, "too_close_to_tell": 7}, "mean_difference": -0.0917, "mean_absolute_difference_as_percent_of_the_mean_size": 4.9, "mean_absolute_difference_in_changes_between_members_as_percent_of_their_mean_size": 3.2}, "optB88-vdW against rev-vdW-DF2": {"on_each_member's_sign": {"agree": 5, "disagree": 0, "too_close_to_tell": 1}, "on_each_pair's_order": {"agree": 8, "disagree": 0, "too_close_to_tell": 7}, "mean_difference": 0.0267, "mean_absolute_difference_as_percent_of_the_mean_size": 1.4, "mean_absolute_difference_in_changes_between_members_as_percent_of_their_mean_size": 0.7}, "BEEF-vdW against rev-vdW-DF2": {"on_each_member's_sign": {"agree": 4, "disagree": 0, "too_close_to_tell": 2}, "on_each_pair's_order": {"agree": 8, "disagree": 0, "too_close_to_tell": 7}, "mean_difference": 0.167, "mean_absolute_difference_as_percent_of_the_mean_size": 8.9, "mean_absolute_difference_in_changes_between_members_as_percent_of_their_mean_size": 0.9}}}]}